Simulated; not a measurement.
{"formula": "Li4Re3O8", "space_group": "R-3m", "property": "magnetic ordering temperature, exchange couplings and magnons", "method": {"name": "r²SCAN linear response, with a classical Monte Carlo", "program": "The DFT code and UppASD 6.0.2"}, "notes": ["These values belong to the calculated collinear order, which may well not be the real one, and another order would have others.", "The spins are turned slightly, with all the electrons free to relax, and the energy is mapped on E = −Σ J e·e over pairs of unit vectors, so a positive J favours parallel spins.", "The model leaves out anisotropy, which can hold a collinear order against a small gain.", "The Curie–Weiss temperature is much rougher than an ordering temperature, and can have the wrong sign where couplings compete.", "A coupling's neighbours are the number of such pairs that an atom of its first site has, on average.", "With the same couplings, quantum spins S would have mean-field and Curie–Weiss temperatures (S + 1)/S times as large as these classical ones.", "An element's sites are numbered as they come in the structure.", "The values leave out spin–orbit coupling.", "The remaining notes are on the crystal's structure and ground state.", "With spin–orbit coupling a gap in r²SCAN is usually too narrow, so it needn't be nearer the real one than the gap without.", "The magnetic orders were compared without spin–orbit coupling, which is strong on Re, and can change which is lowest.", "r²SCAN can choose the wrong magnetic order, or give one to a crystal that really has none."], "caution": "Some of these results are doubtful; see the notes after them.", "structure": {"cell": {"a": 5.688, "c": 32.018}, "sites": [["Li", "3a", 0, 0, 0], ["Li", "3b", 0, 0, 0.5], ["Li", "6c", 0, 0, 0.1742], ["Li", "6c", 0, 0, 0.2442], ["Li", "6c", 0, 0, 0.3139], ["Re", "18h", 0.1478, 0.8522, 0.584], ["O", "6c", 0, 0, 0.114], ["O", "6c", 0, 0, 0.3715], ["O", "18h", 0.1627, 0.8373, 0.4572], ["O", "18h", 0.1639, 0.8361, 0.95]], "relaxed_in": "r²SCAN", "starting_structure": "a guess, made by putting other elements into another crystal's structure, and relaxing or resizing it with learned potentials"}, "values": {"neel_temperature_K": null, "mean_field_temperature_K": null, "curie_weiss_temperature_K": -305, "model_keeps_the_order": false, "magnon_bandwidth_meV": null, "mean_spins_with_what_they_induce_μB": {"Re": 0.87}, "chief_couplings": [{"pair": "Re–Re", "distance_Å": 2.52, "neighbours": 1.33, "spins": "opposed", "J_meV": -31.8}, {"pair": "Re–Re", "distance_Å": 2.52, "neighbours": 0.667, "spins": "parallel", "J_meV": -12.5}, {"pair": "Re–Re", "distance_Å": 3.17, "neighbours": 1.33, "spins": "opposed", "J_meV": -15.0}, {"pair": "Re–Re", "distance_Å": 3.17, "neighbours": 0.667, "spins": "parallel", "J_meV": -9.1}, {"pair": "Re–Re", "distance_Å": 4.94, "neighbours": 4, "spins": "33% opposed", "J_meV": {"from": -0.4, "to": 1.5}}, {"pair": "Re–Re", "distance_Å": 5.57, "neighbours": 2, "spins": "67% opposed", "J_meV": -0.23}, {"pair": "Re–Re", "distance_Å": 5.6, "neighbours": 2, "spins": "33% opposed", "J_meV": {"from": -0.07, "to": -0.03}}, {"pair": "Re–Re", "distance_Å": 5.69, "neighbours": 6, "spins": "67% opposed", "J_meV": {"from": -1.8, "to": 0.4}}]}, "ground_state": {"method": "r²SCAN", "program": "dft", "energy_above_hull_meV_per_atom": 33, "magnetic_order": "antiferromagnetic"}, "notes_on_the_results": {"notes": ["In this calculation it is an insulator. The moments on O3 (0.10 μB) and O4 (0.10 μB) count as induced, and not as spins. Induced moments are by Hirshfeld's partitioning.", "All of one atom's couplings add up to: Re +50.8 meV. In such a sum each counts as positive where it favours this order. The model fades them out between 7 and 14 Å, and each sum is of the faded ones, though the chief couplings are given whole. Pairs that the crystal's symmetry relates have different couplings in this order, which no Heisenberg model on a rigid lattice would give. One cause may be that the order strains the cell, so that the pairs' lengths differ from those listed by up to 0.02 Å. The couplings are therefore averaged, and then add up to: Re +27.3 meV. In the model, parallel spins lie 53 meV per spin above this order, with the structure held.", "Cooled in UppASD, the model ends in a spiral or canted state, 7.0 meV per spin below this order. That gain is 34.0% of the cooled state's energy. In that state the Re–Re pairs at 2.52 Å that are parallel in this order have a mean cosine of −0.50, and the Re–Re pairs at 2.52 Å that are opposed in this order have a mean cosine of −0.50. That is for the averaged couplings. With those that were calculated, a small turn lowers this order's energy.", "In a classical Monte Carlo (UppASD) the cooled state orders at 13 K, against 160 K in mean field. Since that state isn't the collinear order that was calculated, neither of its temperatures is given as a value. Couplings from small turns may not hold so far from the calculated order, so they suggest only that turning some spins would lower it. In one direction its order has next to no stiffness, since its layers or chains are hardly coupled or since couplings cancel, and a lone layer or chain of such spins never quite orders. So the Monte Carlo's figure is only an estimate: the temperature at which the order spreads across the finite sample that was simulated, or across one of its layers. Whether and where the real crystal orders would depend on its anisotropy and on quantum fluctuations, which are left out.", "The response is on a k-mesh of 54 points, with a smearing of 0.05 eV.", "The remaining notes are on the crystal's structure and ground state.", "In its magnetic order, a distortion strains the crystal by up to 0.5% and shifts atoms by up to 0.03 Å, which is averaged out in the structure that is given.", "The ground state's band edges weren't searched for again with spin–orbit coupling, so its gap with that may be too wide.", "Without a U, the gap in r²SCAN of a compound with moments on an open d shell can be several times too narrow."]}, "run_times": {"this_property": ["r²SCAN single point (60 atoms, 24 k-points, spin-polarised, light settings): 40 s on 16 vCPUs (Intel Xeon).", "r²SCAN single point with exchange couplings (60 atoms, 54 k-points, spin-polarised): 56 min on 16 vCPUs (Intel Xeon).", "UppASD, classical Heisenberg Monte Carlo temperature scan with the model's ground state (12 spins and 1,414 couplings per cell, supercells of some thousands of spins): 11 min on 2 vCPUs (AMD EPYC).", "Together these used 15 vCPU-hours."]}}